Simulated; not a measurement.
{"series": "Selective deposition: HfCp(NMe₂)₃ [(cyclopentadienyl)tris(dimethylamido)hafnium] on a layer of EtI [iodoethane] on each surface", "what_changes": "the surface", "about": "These values are gathered from the members' own records, and the series may have further members that aren't given here. A pair of members is compared in the methods that have both. The methods disagree on it if two put it in opposite orders, each by more than any stated margin, and it's otherwise too close to tell if one is within that margin. Signs are counted likewise. A percentage is null where the mean size is within the margin. Agreement between methods doesn't show that they're right.", "quantities": [{"quantity": "the whole precursor's adsorption energy on the full layer, in eV", "methods_and_checks": ["Plane-wave PAW DFT on slabs in the DFT code. Learned potentials proposed the structures, r²SCAN+rVV10 converged them, and any other method is a single point on those. Energies have no zero-point terms. Each member has the fastest of its searched reactions, by transition-state theory at 250 °C and 10 Pa, so the sort can change along the series. A product can fall back until its by-product leaves, or until a further step uses it up, which is assumed to take a second. An H atom that splits off an arriving molecule on a metal is assumed not to return. The layer is one packing in a small periodic cell, on an ideal slab, and a missing molecule repeats in every cell. A real layer has a range of gaps, and boundaries and dirt, and can spread aside to make room. A co-reactant can also change it, as by hydrolysing a silane's remaining ligands. So these numbers don't say whether a real film grows. No barrier in a layer has been checked against a measurement. Forty cases on layers were searched again, from another seed and with twice the effort. In r²SCAN+rVV10, 76 bound states moved by 0.06 eV on average (5% of the binding), and three were lower by 0.2 to 0.9 eV. 126 reactions' tops moved by 0.15 eV (13% of their mean distance from the gas's level): 12 were lower by 0.2 to 1.3 eV, and 14 higher by 0.2 to 1.0. So the fastest rate at 250 °C moved over a hundredfold on 17 of 75 faces. Both searches share their potentials and their rules for sites, and can miss the same path. These are calculated steps on ideal slabs, and no forecast of whether or where a film grows, even where the methods agree. A rule that we built on such steps called 22 of 50 published cases of selective deposition rightly (44%), where always saying “no selectivity” gets 25."], "members": [{"member": "amorphous HfO₂ with 6.7 OH per nm²", "r²SCAN+rVV10": -1.05, "rev-vdW-DF2": -0.93, "optB88-vdW": -1.28, "HSE06-D3(BJ)": -1.17, "ωB97M-V": -1.13}, {"member": "bare Cu(111)", "r²SCAN+rVV10": -0.82, "rev-vdW-DF2": -0.7, "optB88-vdW": -0.96}, {"member": "bare Ru(0001)", "r²SCAN+rVV10": -0.94, "rev-vdW-DF2": -0.75, "optB88-vdW": -1.0}, {"member": "bare W(110)", "r²SCAN+rVV10": -0.77, "rev-vdW-DF2": -0.65, "optB88-vdW": -0.92}], "agreement": {"margin": 0.1, "all methods": {"on_each_member's_sign": {"agree": 4, "disagree": 0}, "on_each_pair's_order": {"agree": 3, "disagree": 0, "too_close_to_tell": 3}}, "rev-vdW-DF2 against r²SCAN+rVV10": {"on_each_member's_sign": {"agree": 4, "disagree": 0}, "on_each_pair's_order": {"agree": 3, "disagree": 0, "too_close_to_tell": 3}, "mean_difference": 0.137, "mean_absolute_difference_as_percent_of_the_mean_size": 15.4, "mean_absolute_difference_in_changes_between_members_as_percent_of_their_mean_size": 21.9}, "optB88-vdW against r²SCAN+rVV10": {"on_each_member's_sign": {"agree": 4, "disagree": 0}, "on_each_pair's_order": {"agree": 3, "disagree": 0, "too_close_to_tell": 3}, "mean_difference": -0.145, "mean_absolute_difference_as_percent_of_the_mean_size": 16.2, "mean_absolute_difference_in_changes_between_members_as_percent_of_their_mean_size": 54.2}}}, {"quantity": "the energy of the fastest reaction's top on the full layer, from the reactants, in eV", "methods_and_checks": ["Plane-wave PAW DFT on slabs in the DFT code. Learned potentials proposed the structures, r²SCAN+rVV10 converged them, and any other method is a single point on those. Energies have no zero-point terms. Each member has the fastest of its searched reactions, by transition-state theory at 250 °C and 10 Pa, so the sort can change along the series. A product can fall back until its by-product leaves, or until a further step uses it up, which is assumed to take a second. An H atom that splits off an arriving molecule on a metal is assumed not to return. The layer is one packing in a small periodic cell, on an ideal slab, and a missing molecule repeats in every cell. A real layer has a range of gaps, and boundaries and dirt, and can spread aside to make room. A co-reactant can also change it, as by hydrolysing a silane's remaining ligands. So these numbers don't say whether a real film grows. No barrier in a layer has been checked against a measurement. Forty cases on layers were searched again, from another seed and with twice the effort. In r²SCAN+rVV10, 76 bound states moved by 0.06 eV on average (5% of the binding), and three were lower by 0.2 to 0.9 eV. 126 reactions' tops moved by 0.15 eV (13% of their mean distance from the gas's level): 12 were lower by 0.2 to 1.3 eV, and 14 higher by 0.2 to 1.0. So the fastest rate at 250 °C moved over a hundredfold on 17 of 75 faces. Both searches share their potentials and their rules for sites, and can miss the same path. These are calculated steps on ideal slabs, and no forecast of whether or where a film grows, even where the methods agree. A rule that we built on such steps called 22 of 50 published cases of selective deposition rightly (44%), where always saying “no selectivity” gets 25."], "members": [{"member": "amorphous HfO₂ with 6.7 OH per nm²", "note": "O–H* + HfCp(NMe₂)₃ → O–Hf(C₅H₅)(NMe₂)₂* + HNMe₂. Its top is a constrained structure, and no saddle.", "r²SCAN+rVV10": -0.27, "rev-vdW-DF2": -0.09, "optB88-vdW": -0.46, "HSE06-D3(BJ)": -0.32, "ωB97M-V": -0.37}, {"member": "bare Cu(111)", "note": "HfCp(NMe₂)₃ → C₁₁H₂₂HfN₃* + H*, by C–H scission. Its product has a HfC₁₁H₂₂N₃ with no bond to the face or the layer. Whether that would stay wasn't calculated. Somewhere on its path inhibitors have moved across the face, with no barrier calculated for that.", "r²SCAN+rVV10": 0.06, "rev-vdW-DF2": 0.21, "optB88-vdW": -0.06}, {"member": "bare Ru(0001)", "note": "HfCp(NMe₂)₃ → C₁₁H₂₂HfN₃* + H*, by C–H scission. Its product has a HfC₁₁H₂₂N₃ with no bond to the face or the layer. Whether that would stay wasn't calculated.", "r²SCAN+rVV10": -0.11, "rev-vdW-DF2": 0.08, "optB88-vdW": -0.14}, {"member": "bare W(110)", "note": "HfCp(NMe₂)₃ → C₁₁H₂₂HfN₃* + H*, by C–H scission. Its product has a HfC₁₁H₂₂N₃ with no bond to the face or the layer. Whether that would stay wasn't calculated. Somewhere on its path inhibitors have moved across the face, with no barrier calculated for that.", "r²SCAN+rVV10": 0.08, "rev-vdW-DF2": 0.2, "optB88-vdW": -0.07}], "agreement": {"margin": 0.1, "all methods": {"on_each_member's_sign": {"agree": 0, "disagree": 0, "too_close_to_tell": 4}, "on_each_pair's_order": {"agree": 3, "disagree": 0, "too_close_to_tell": 3}}, "rev-vdW-DF2 against r²SCAN+rVV10": {"on_each_member's_sign": {"agree": 0, "disagree": 0, "too_close_to_tell": 4}, "on_each_pair's_order": {"agree": 5, "disagree": 0, "too_close_to_tell": 1}, "mean_difference": 0.16, "mean_absolute_difference_as_percent_of_the_mean_size": 123.1, "mean_absolute_difference_in_changes_between_members_as_percent_of_their_mean_size": 19.7}, "optB88-vdW against r²SCAN+rVV10": {"on_each_member's_sign": {"agree": 2, "disagree": 0, "too_close_to_tell": 2}, "on_each_pair's_order": {"agree": 3, "disagree": 0, "too_close_to_tell": 3}, "mean_difference": -0.123, "mean_absolute_difference_as_percent_of_the_mean_size": 94.2, "mean_absolute_difference_in_changes_between_members_as_percent_of_their_mean_size": 41.8}}}, {"quantity": "the whole precursor's adsorption energy on the layer with one molecule missing, in eV", "methods_and_checks": ["Plane-wave PAW DFT on slabs in the DFT code. Learned potentials proposed the structures, r²SCAN+rVV10 converged them, and any other method is a single point on those. Energies have no zero-point terms. Each member has the fastest of its searched reactions, by transition-state theory at 250 °C and 10 Pa, so the sort can change along the series. A product can fall back until its by-product leaves, or until a further step uses it up, which is assumed to take a second. An H atom that splits off an arriving molecule on a metal is assumed not to return. The layer is one packing in a small periodic cell, on an ideal slab, and a missing molecule repeats in every cell. A real layer has a range of gaps, and boundaries and dirt, and can spread aside to make room. A co-reactant can also change it, as by hydrolysing a silane's remaining ligands. So these numbers don't say whether a real film grows. No barrier in a layer has been checked against a measurement. Forty cases on layers were searched again, from another seed and with twice the effort. In r²SCAN+rVV10, 76 bound states moved by 0.06 eV on average (5% of the binding), and three were lower by 0.2 to 0.9 eV. 126 reactions' tops moved by 0.15 eV (13% of their mean distance from the gas's level): 12 were lower by 0.2 to 1.3 eV, and 14 higher by 0.2 to 1.0. So the fastest rate at 250 °C moved over a hundredfold on 17 of 75 faces. Both searches share their potentials and their rules for sites, and can miss the same path. These are calculated steps on ideal slabs, and no forecast of whether or where a film grows, even where the methods agree. A rule that we built on such steps called 22 of 50 published cases of selective deposition rightly (44%), where always saying “no selectivity” gets 25."], "members": [{"member": "amorphous HfO₂ with 6.7 OH per nm²", "r²SCAN+rVV10": -1.36, "rev-vdW-DF2": -1.13, "optB88-vdW": -1.55, "HSE06-D3(BJ)": -1.62, "ωB97M-V": -1.52}, {"member": "bare Cu(111)", "r²SCAN+rVV10": -1.19, "rev-vdW-DF2": -0.95, "optB88-vdW": -1.24}, {"member": "bare Ru(0001)", "r²SCAN+rVV10": -2.15, "rev-vdW-DF2": -1.77, "optB88-vdW": -1.79}, {"member": "bare W(110)", "r²SCAN+rVV10": -1.33, "rev-vdW-DF2": -1.1, "optB88-vdW": -1.2}], "agreement": {"margin": 0.1, "all methods": {"on_each_member's_sign": {"agree": 4, "disagree": 0}, "on_each_pair's_order": {"agree": 4, "disagree": 0, "too_close_to_tell": 2}}, "rev-vdW-DF2 against r²SCAN+rVV10": {"on_each_member's_sign": {"agree": 4, "disagree": 0}, "on_each_pair's_order": {"agree": 5, "disagree": 0, "too_close_to_tell": 1}, "mean_difference": 0.27, "mean_absolute_difference_as_percent_of_the_mean_size": 17.9, "mean_absolute_difference_in_changes_between_members_as_percent_of_their_mean_size": 15.8}, "optB88-vdW against r²SCAN+rVV10": {"on_each_member's_sign": {"agree": 4, "disagree": 0}, "on_each_pair's_order": {"agree": 4, "disagree": 0, "too_close_to_tell": 2}, "mean_difference": 0.0625, "mean_absolute_difference_as_percent_of_the_mean_size": 12.1, "mean_absolute_difference_in_changes_between_members_as_percent_of_their_mean_size": 62.9}}}, {"quantity": "the energy of the fastest reaction's top on the layer with one molecule missing, from the reactants, in eV", "methods_and_checks": ["Plane-wave PAW DFT on slabs in the DFT code. Learned potentials proposed the structures, r²SCAN+rVV10 converged them, and any other method is a single point on those. Energies have no zero-point terms. Each member has the fastest of its searched reactions, by transition-state theory at 250 °C and 10 Pa, so the sort can change along the series. A product can fall back until its by-product leaves, or until a further step uses it up, which is assumed to take a second. An H atom that splits off an arriving molecule on a metal is assumed not to return. The layer is one packing in a small periodic cell, on an ideal slab, and a missing molecule repeats in every cell. A real layer has a range of gaps, and boundaries and dirt, and can spread aside to make room. A co-reactant can also change it, as by hydrolysing a silane's remaining ligands. So these numbers don't say whether a real film grows. No barrier in a layer has been checked against a measurement. Forty cases on layers were searched again, from another seed and with twice the effort. In r²SCAN+rVV10, 76 bound states moved by 0.06 eV on average (5% of the binding), and three were lower by 0.2 to 0.9 eV. 126 reactions' tops moved by 0.15 eV (13% of their mean distance from the gas's level): 12 were lower by 0.2 to 1.3 eV, and 14 higher by 0.2 to 1.0. So the fastest rate at 250 °C moved over a hundredfold on 17 of 75 faces. Both searches share their potentials and their rules for sites, and can miss the same path. These are calculated steps on ideal slabs, and no forecast of whether or where a film grows, even where the methods agree. A rule that we built on such steps called 22 of 50 published cases of selective deposition rightly (44%), where always saying “no selectivity” gets 25."], "members": [{"member": "amorphous HfO₂ with 6.7 OH per nm²", "note": "O–H* + HfCp(NMe₂)₃ → O–Hf(C₅H₅)(NMe₂)₂* + HNMe₂. Somewhere on its path inhibitors have moved across the face, with no barrier calculated for that. Somewhere on its path other bonds changed too, or an inhibitor was pushed up.", "r²SCAN+rVV10": -0.83, "rev-vdW-DF2": -0.63, "optB88-vdW": -1.04, "HSE06-D3(BJ)": -1.01, "ωB97M-V": -0.88}, {"member": "bare Cu(111)", "note": "HfCp(NMe₂)₃ → C₁₁H₂₂HfN₃* + H*, by C–H scission. Its product has a HfC₁₁H₂₂N₃ with no bond to the face or the layer. Whether that would stay wasn't calculated.", "r²SCAN+rVV10": -0.43, "rev-vdW-DF2": -0.23, "optB88-vdW": -0.49}, {"member": "bare Ru(0001)", "note": "HfCp(NMe₂)₃ → C₁₁H₂₂HfN₃* + H*, by C–H scission.", "r²SCAN+rVV10": -1.19, "rev-vdW-DF2": -0.81, "optB88-vdW": -0.9}, {"member": "bare W(110)", "note": "HfCp(NMe₂)₃ → C₁₁H₂₂HfN₃* + H*, by C–H scission. Somewhere on its path inhibitors have moved across the face, with no barrier calculated for that.", "r²SCAN+rVV10": -0.69, "rev-vdW-DF2": -0.4, "optB88-vdW": -0.43}], "agreement": {"margin": 0.1, "all methods": {"on_each_member's_sign": {"agree": 4, "disagree": 0}, "on_each_pair's_order": {"agree": 4, "disagree": 1, "too_close_to_tell": 1}}, "rev-vdW-DF2 against r²SCAN+rVV10": {"on_each_member's_sign": {"agree": 4, "disagree": 0}, "on_each_pair's_order": {"agree": 6, "disagree": 0}, "mean_difference": 0.267, "mean_absolute_difference_as_percent_of_the_mean_size": 34.1, "mean_absolute_difference_in_changes_between_members_as_percent_of_their_mean_size": 26.0}, "optB88-vdW against r²SCAN+rVV10": {"on_each_member's_sign": {"agree": 4, "disagree": 0}, "on_each_pair's_order": {"agree": 4, "disagree": 1, "too_close_to_tell": 1}, "mean_difference": 0.07, "mean_absolute_difference_as_percent_of_the_mean_size": 26.1, "mean_absolute_difference_in_changes_between_members_as_percent_of_their_mean_size": 75.2}}}]}